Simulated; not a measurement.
{"series": "Wet etching by water, helped by HF, with 3 further water molecules: Si(NH₂)₃ bound to SiH₃ through a bridge", "what_changes": "the bridge", "about": "These values are gathered from the members' own records, and the series may have further members that aren't given here. A pair of members is compared in the methods that have both. The methods disagree on it if two put it in opposite orders, each by more than any stated margin, and it's otherwise too close to tell if one is within that margin. Signs are counted likewise. A percentage is null where the mean size is within the margin. Agreement between methods doesn't show that they're right.", "quantities": [{"quantity": "the free-energy barrier at 25 °C, in kJ/mol, as the largest rise from the separate reactants, their complex or an intermediate", "methods_and_checks": ["Each cluster is a free molecule, whose name gives the bond that breaks after a dash, or as atoms 1 and 2 of its SMILES, and one step's rate isn't a film's etch rate. The functionals' values are def2-TZVPD single points by PySCF 2.15.1, in SMD water unless another continuum is named, on B3LYP-D4's structures, which a learned potential proposed, and with B3LYP-D4's vibrations. Any CCSD(T) is Psi4 1.11's DLPNO, with MP2's correction to the basis limit and ωB97M-V's solvation. The separate reactants are the cluster alone, and the etchant with its waters, each at 1 mol/L but for water, which is pure. Every method's barrier is along the path whose top is the lowest found by ωB97M-V, though it may start from a minimum beside that path, and every method's highest free energy is on that same path, which needn't be the lowest by the other methods. These calculations missed their check against measurements. ωB97M-V's barriers are 13 kJ/mol (17%) off on average for molecules in water, and order 49 of 53 clearly different pairs rightly, but its differences are about as far off as the measured ones are large. Against films' etch rates it's 27 kJ/mol (30%) off for Si, Ge and their compounds, and 44 (54%) too low for metals' oxides. It orders only 24 of 35 clear pairs of films rightly, and wrongly makes nitride faster than silica in dilute HF, and Ge slower than Si in H₂O₂.", "Water's own path also runs in such a bath, so a barrier above water's doesn't mean that this etchant slows the step."]}, {"quantity": "the path's highest free energy above the separate reactants at 25 °C, in kJ/mol", "methods_and_checks": ["Each cluster is a free molecule, whose name gives the bond that breaks after a dash, or as atoms 1 and 2 of its SMILES, and one step's rate isn't a film's etch rate. The functionals' values are def2-TZVPD single points by PySCF 2.15.1, in SMD water unless another continuum is named, on B3LYP-D4's structures, which a learned potential proposed, and with B3LYP-D4's vibrations. Any CCSD(T) is Psi4 1.11's DLPNO, with MP2's correction to the basis limit and ωB97M-V's solvation. The separate reactants are the cluster alone, and the etchant with its waters, each at 1 mol/L but for water, which is pure. Every method's barrier is along the path whose top is the lowest found by ωB97M-V, though it may start from a minimum beside that path, and every method's highest free energy is on that same path, which needn't be the lowest by the other methods. These calculations missed their check against measurements. ωB97M-V's barriers are 13 kJ/mol (17%) off on average for molecules in water, and order 49 of 53 clearly different pairs rightly, but its differences are about as far off as the measured ones are large. Against films' etch rates it's 27 kJ/mol (30%) off for Si, Ge and their compounds, and 44 (54%) too low for metals' oxides. It orders only 24 of 35 clear pairs of films rightly, and wrongly makes nitride faster than silica in dilute HF, and Ge slower than Si in H₂O₂.", "Water's own path also runs in such a bath, so a barrier above water's doesn't mean that this etchant slows the step."], "members": [{"member": "Si(NH₂)₃–NHSiH₃", "ωB97M-V": 26.1, "PBE0-D3(BJ)": 25.7, "r²SCAN-D4": 20.5, "LC-ωPBE-D3(BJ)": 24.4, "ωB97M-V in C-PCM": 34.3}, {"member": "Si(NH₂)₃–N(SiH₃)₂", "ωB97M-V": 31.7, "PBE0-D3(BJ)": 29.5, "r²SCAN-D4": 26.8, "LC-ωPBE-D3(BJ)": 26.8, "ωB97M-V in C-PCM": 40.1}], "agreement": {"margin": 4.0, "all methods": {"on_each_member's_sign": {"agree": 2, "disagree": 0}, "on_each_pair's_order": {"agree": 0, "disagree": 0, "too_close_to_tell": 1}}, "PBE0-D3(BJ) against ωB97M-V": {"on_each_member's_sign": {"agree": 2, "disagree": 0}, "on_each_pair's_order": {"agree": 0, "disagree": 0, "too_close_to_tell": 1}, "mean_difference": -1.3, "mean_absolute_difference_as_percent_of_the_mean_size": 4.5, "mean_absolute_difference_in_changes_between_members_as_percent_of_their_mean_size": 32.1}, "r²SCAN-D4 against ωB97M-V": {"on_each_member's_sign": {"agree": 2, "disagree": 0}, "on_each_pair's_order": {"agree": 1, "disagree": 0}, "mean_difference": -5.25, "mean_absolute_difference_as_percent_of_the_mean_size": 18.2, "mean_absolute_difference_in_changes_between_members_as_percent_of_their_mean_size": 12.5}, "LC-ωPBE-D3(BJ) against ωB97M-V": {"on_each_member's_sign": {"agree": 2, "disagree": 0}, "on_each_pair's_order": {"agree": 0, "disagree": 0, "too_close_to_tell": 1}, "mean_difference": -3.3, "mean_absolute_difference_as_percent_of_the_mean_size": 11.4, "mean_absolute_difference_in_changes_between_members_as_percent_of_their_mean_size": 57.1}, "ωB97M-V in C-PCM against ωB97M-V": {"on_each_member's_sign": {"agree": 2, "disagree": 0}, "on_each_pair's_order": {"agree": 1, "disagree": 0}, "mean_difference": 8.3, "mean_absolute_difference_as_percent_of_the_mean_size": 28.7, "mean_absolute_difference_in_changes_between_members_as_percent_of_their_mean_size": 3.6}}}]}